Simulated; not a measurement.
{"formula": "YPdB4", "space_group": "I4/mmm", "property": "Bader charges", "method": {"name": "r²SCAN, with Bader's analysis of the density", "program": "our DFT code", "known_error": "In our tests on over 100 crystals, our DFT code's and VASP's mean charges of an element differed by 0.01 e in the median, and by about 0.3 e at most, in perchlorates, where our DFT code's match a calculation with all the electrons."}, "notes": ["Sites are numbered by element in the order of the structure's list, and are given only where an element's atoms differ by 0.05 e or more.", "A Bader charge is not an oxidation state: in a salt it's usually smaller, and in an alloy it also counts how the atoms share the space.", "Our own script averages the atoms' charges, and gives any maximum of the density on a bond between two like atoms of a non-metal or metalloid to those atoms.", "Electrons between the atoms, as in an electride, count as an atom's unless the density has a maximum there."], "structure": {"cell": {"a": 7.842, "c": 8.589}, "sites": [["Y", "4d", 0, 0.5, 0.25], ["Y", "4e", 0, 0, 0.2981], ["Pd", "8i", 0.2387, 0, 0], ["B", "16l", 0.2357, 0.3928, 0], ["B", "16m", 0.2419, 0.2419, 0.1536]], "relaxed_in": "r²SCAN", "starting_structure": "a guess, made by putting other elements into another crystal's structure, and relaxing or resizing it with learned potentials"}, "values": {"mean_charges_e": {"Y": 1.89, "Pd": -0.48, "B": -0.35}, "charges_of_unlike_sites_e": {"B1": -0.31, "B2": -0.39}, "mean_basin_volumes_Å3": {"Y": 13.8, "Pd": 16.4, "B": 9.0}}, "ground_state": {"method": "r²SCAN", "program": "our DFT code", "energy_above_hull_meV_per_atom": 34, "magnetic_order": "none"}, "run_times": {"this_property": ["Our DFT code, r²SCAN single point with Bader charges (24 atoms, 7×7×7 k-mesh): 12 s on 16 vCPUs (AMD EPYC)."]}}